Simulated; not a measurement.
{"property": "segregation of a dopant, solute or vacancy to a planar fault", "host": "SiC", "host_structure": "4H", "fault": "stacking fault (4,1) on (0 0 0 1)", "guest": "Al on a site of C, at a charge of −1", "series": ["Guests on sites of C at the stacking fault (4,1) on (0 0 0 1) in 4H-SiC"], "definition": "A segregation energy is that of the cell with the guest at a site, less that with it at the reference, 9.8 Å from the fault's middle. A negative one means that the fault binds the guest. The fault's numbers are Zhdanov's, counted towards the Si face. The cell has a uniform background of opposite charge, and no free carriers. The record is for this charge alone, which needn't be the stable one. The fault is polar: in r²SCAN an electron's potential energy steps by −0.068 eV across it, as the height rises towards the cation face. So a negative guest lies 0.068 eV higher anywhere below the fault, until free carriers screen the step. Its energies are shifted to count from the crystal on the other side, with the repeated cell's own field taken out. Every method takes r²SCAN's step, so they agree more than they otherwise would. The perfect crystal has two unlike sites, and the reference is the lower, which is cubic. Far from the fault the hexagonal one lies 0.011 eV higher in r²SCAN, and that much of such a site's energy isn't the fault's doing.", "method": "r²SCAN in VASP 6.6.1, with plane waves and PAW, in a fixed periodic cell of 216 sites, in which the faults lie 23 Å apart and the guest 10.7 Å from its images. The learned potential PET-MAD, which knows no charge, relaxed 24 starts, with the guest or its neighbours pushed off each site. r²SCAN relaxed every atom, from each ideal site, shaken and without symmetry. It took the PAW files C, Si and Al, and our own optimiser moved the atoms. Any Bader charges are critic2's, on VASP's grid, and any moments are within the PAW spheres. The plane waves had a cutoff of 500 eV, with Gaussian smearing of 0.01 eV, and energies are taken to zero width. The k-mesh was 2×2×1, shifted off Γ. Each final structure was run with and without spin, unless it had closed shells and a gap of over 0.4 eV, and the lower state kept. HSE06 and PBEsol repeated the main sites as single points on r²SCAN's structures, at 500 and 500 eV. The structures were scaled by 1.001 for PBEsol, which brings the pure host to that functional's own volume. HSE06 began from r²SCAN's spin, at the one k-point (¼, ¼, ¼) and with a coarser grid for the orbitals, and its energies add r²SCAN's change from those to its own mesh and grid. There is no spin–orbit coupling, and no vibration or temperature. Neighbours are listed out to 2.30 Å, or to 1.22 times the nearest one's distance if that is more. The clean fault's and the perfect crystal's values are from smaller cells, with their own meshes and cutoffs. VASP's warning BRMIX is harmless where it comes from starting a charged cell with neutral atoms' densities.", "known_errors": "No segregation energy has been checked against a measurement. Wider or longer cells moved ten guests' energies by 0.003 eV (3%) on average, and at most by 0.019. A search with about three times the starts, and harder shakes, changed one of 32 cases drawn at random by over 0.01 eV: an interstitial H, by 0.08. None of those guests had a lone pair. Any checks and tests that are quoted were made in another program, our DFT code, on like cells. On 33 cases in semiconductors, the two programs' segregation energies differed on average by 0.005 eV (2%) in r²SCAN and 0.004 (2%) in HSE06, and at most by 0.04 of 1.5 eV.", "segregation_energy_on_the_site_nearest_the_fault's_middle_eV": {"r2SCAN": -0.044, "HSE06": -0.057, "PBEsol": -0.052}, "agreement": "The methods agree on the sign. They span 0.013, or 25% of their mean size.", "lowest_site_near_the_fault": {"height_ang": 2.19, "segregation_energy_eV": {"r2SCAN": -0.138, "HSE06": -0.142, "PBEsol": -0.145}}, "sites": [{"height_ang": -0.32, "segregation_energy_eV": {"r2SCAN": -0.044, "HSE06": -0.057, "PBEsol": -0.052}, "r2SCAN": {"without_the_guest": {"stacking": "cubic", "neighbours_ang": "3 Si at 1.883, 1 Si at 1.888"}, "neighbours_ang": "3 Si at 2.175, 1 Si at 2.180", "move_off_the_site_ang": 0.01, "bader_charge_e": 2.0, "gap_on_a_mesh_that_misses_the_band_edges_eV": 1.22}}, {"height_ang": 2.19, "segregation_energy_eV": {"r2SCAN": -0.138, "HSE06": -0.142, "PBEsol": -0.145}, "r2SCAN": {"without_the_guest": {"stacking": "cubic", "neighbours_ang": "4 Si at 1.886"}, "neighbours_ang": "4 Si at 2.177", "move_off_the_site_ang": 0.03, "bader_charge_e": 2.0, "gap_on_a_mesh_that_misses_the_band_edges_eV": 1.21}}, {"height_ang": -2.83, "segregation_energy_eV": {"r2SCAN": 0.025}, "r2SCAN": {"without_the_guest": {"stacking": "cubic", "neighbours_ang": "3 Si at 1.883, 1 Si at 1.888"}, "neighbours_ang": "3 Si at 2.176, 1 Si at 2.180", "move_off_the_site_ang": 0.01, "bader_charge_e": 2.0, "gap_on_a_mesh_that_misses_the_band_edges_eV": 1.15}}, {"height_ang": 4.72, "segregation_energy_eV": {"r2SCAN": -0.07}, "r2SCAN": {"without_the_guest": {"stacking": "hexagonal", "neighbours_ang": "3 Si at 1.884, 1 Si at 1.893"}, "neighbours_ang": "3 Si at 2.175, 1 Si at 2.193", "move_off_the_site_ang": 0.02, "bader_charge_e": 1.9, "gap_on_a_mesh_that_misses_the_band_edges_eV": 1.03}}, {"height_ang": 9.75, "role": "the reference", "stands_at_eV": 0.0, "r2SCAN": {"without_the_guest": {"stacking": "cubic", "neighbours_ang": "4 Si at 1.885"}, "neighbours_ang": "1 Si at 2.169, 3 Si at 2.174", "move_off_the_site_ang": 0.01, "bader_charge_e": 2.0, "gap_on_a_mesh_that_misses_the_band_edges_eV": 0.9}}, {"height_ang": -10.38, "segregation_energy_eV": {"r2SCAN": 0.079}, "r2SCAN": {"without_the_guest": {"stacking": "hexagonal", "neighbours_ang": "3 Si at 1.882, 1 Si at 1.893"}, "neighbours_ang": "3 Si at 2.172, 1 Si at 2.200", "move_off_the_site_ang": 0.01, "bader_charge_e": 1.9, "gap_on_a_mesh_that_misses_the_band_edges_eV": 0.86}}], "clean_fault_r2SCAN": {"energy_mJ_per_m2": 15.2, "expansion_along_the_normal_ang": -0.001, "volume_for_each_site_ang3": 10.31}, "perfect_crystal_r2SCAN": {"space_group": "P6_3mc (186)", "unstrained_cell_to_which_the_indices_refer": {"a_ang": 3.076, "b_ang": 3.076, "c_ang": 10.071, "alpha": 90.0, "beta": 90.0, "gamma": 120.0}, "bulk_modulus_at_fixed_shape_and_sites_GPa": 228, "unstrained_gap_on_its_own_denser_mesh_eV": 2.61}, "structures_r2SCAN": {"about": "The atoms are those nearest the guest, in Å from it, with z along the fault's normal.", "cell_ang": [[9.228, -5.328, 0.0], [0.0, 10.655, 0.0], [0.0, 0.0, 22.658]], "at_a_height_of_-0.32_ang": ["Al 0.000 0.000 0.000", "Si 0.000 -2.047 0.736", "Si -1.773 1.023 0.736", "Si 1.774 1.024 0.735", "Si 0.001 0.000 -2.180", "C 1.585 2.749 0.005", "C 3.173 -0.002 0.005", "C -1.588 -2.747 0.005", "C 1.587 -2.747 0.005", "C -3.173 -0.002 0.005", "C -1.585 2.748 0.005", "C -1.592 -0.919 -2.601", "C 0.001 1.839 -2.601", "C 1.593 -0.920 -2.601", "C 1.588 0.917 2.618", "C 0.000 -1.833 2.618", "C -1.588 0.916 2.618"], "at_the_reference": ["Al 0.000 0.000 0.000", "Si 0.000 0.000 -2.169", "Si -1.770 1.022 0.741", "Si 0.000 -2.044 0.741", "Si 1.771 1.022 0.741", "Si 0.000 0.000 3.129", "C 1.584 2.748 0.009", "C 3.172 -0.002 0.009", "C -1.588 -2.745 0.010", "C 1.588 -2.745 0.010", "C -3.172 -0.003 0.009", "C -1.583 2.748 0.009", "C -1.588 -0.917 -2.598", "C 0.000 1.834 -2.598", "C 1.589 -0.917 -2.598", "C -1.590 0.918 2.624", "C 0.000 -1.836 2.624", "C 1.590 0.918 2.624"]}, "run_times": ["r²SCAN relaxation of the perfect crystal, in VASP (8 atoms): 614 s on 16 vCPUs (AMD EPYC).", "r²SCAN relaxation of a fault, with single points of it and of the perfect crystal, in VASP, 2 runs (18 to 42 atoms): 239 to 619 s each on 32 vCPUs (AMD EPYC, Intel Xeon).", "a search of a guest's sites and forms on the learned potential PET-MAD (216 atoms): 170 s on 16 vCPUs (AMD EPYC).", "r²SCAN runs of the wide cell without a guest, in VASP, 2 runs (216 atoms): 647 to 3,154 s each on 32 vCPUs (AMD EPYC).", "r²SCAN relaxation and single point of a guest at one site, in VASP, 6 runs (216 atoms): 1,946 to 3,743 s each on 32 vCPUs (AMD EPYC, Intel Xeon).", "HSE06 single points on r²SCAN's structures, in VASP, 3 runs (216 atoms): 1,191 to 1,427 s each on 32 vCPUs (AMD EPYC).", "PBEsol search for the perfect crystal's volume, in VASP (8 atoms): 41 s on 16 vCPUs (AMD EPYC).", "PBEsol single points on r²SCAN's structures, in VASP, 3 runs (216 atoms): 187 to 247 s each on 32 vCPUs (AMD EPYC)."]}